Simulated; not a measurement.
{"material": "Fd-3m LiGa(111) on Fm-3m K₂Te(111)", "family": "metals on semiconductors and insulators", "design": {"substrate": "K2Te", "film": "LiGa", "fit": 1}, "method": "One abrupt interface between two stoichiometric slabs in vacuum, at 0 K, with the film strained to the substrate. Indices are on the axes of each space group's standard setting. Each crystal was relaxed beforehand in r²SCAN+rVV10 in VASP. The learned potential PET-MAD ranked its faces and endings, and with D3 chose the arrangement, and but for magnetic metals and some other magnets set the film's thinning and inner displacements and each slab's far face, which DFT holds as they are. r²SCAN+rVV10 in our DFT code (PAW, 480 eV, dipole correction) relaxed up to 6 Å on each side of the interface, and the same atoms of each slab alone, for up to three pairs of endings. The values are those of the pair with the highest work of separation less the cost of its two cuts, which is the potential's less what the bare slabs gain in DFT. Band edges are those of the unstrained bulk crystals in HSE06, plus any spin–orbit shift from r²SCAN in VASP, lined up by the atoms' potentials in each slab's middle, and followed to the interface along any field there.", "check_against_measurements": {"summary": "The barriers were compared with published measurements on 249 pairs, whatever face was measured and with a pair's two barriers related by its measured gap, and were 0.45 eV off for electrons and 0.53 for holes (root mean square), with the largest misses on wide gaps. Their differences between two substrates under one metal beat predicting none, though for electrons only narrowly without the gaps of over 5 eV, but those between two metals on one substrate didn't: they were 0.44 eV off against 0.38, though 70% of those measured at 0.2 eV or more had the right sign. The works were compared with those of 62 pairs, mostly from liquid drops on ceramics or glass and then raised by 28% (the median by which the solid metals' calculated surface energies exceed their liquids' measured surface tensions), and were 0.76 J/m² too high on average, most of all on nitrides, SiC and diamond, and their differences were worse than predicting none (1.04 against 0.54 J/m²). The dipole is unchecked. Where two metals' barriers were calculated to differ by 0.65 eV or more, the measured difference was typically a third of that, so a ranking of metals is the calculation's, and may not hold in real contacts. The 25 electron barriers that were calculated at 0.6 eV or less, with 1.5 eV or more for holes, were 0.5 eV too low on average. About a fifth of the library was added after this comparison: most of its magnets, ordered alloys and semimetals, every crystal of over 24 atoms, and those with Pr, Nd or a noble gas. Eleven electron barriers with those metals, seven of them Cr's, were then 0.77 eV off, or 0.43 without Cr on BN, which was 2.2 eV too low. Three more were stopped unfinished.", "properties": {"electron barrier": {"bar": "missed, with an error in a change of substrate of 0.63 eV, against a bar of 0.40 and 1.31 for predicting no change", "least_change_taken_as_resolved": "0.65 eV"}, "hole barrier": {"bar": "missed, with an error in a change of substrate of 0.80 eV, against a bar of 0.40 and 1.71 for predicting no change", "least_change_taken_as_resolved": "0.8 eV"}}, "failed": {"a barrier's change between two metals on one substrate": "an error of 0.44 eV, against a bar of 0.40 and 0.38 for predicting no change", "work of separation": "an error in a change of 1.04 J/m², against a bar of 0.45 and 0.54 for predicting no change"}}, "known_limit": "Against measurements of liquid metals on crystals with a gap, this method's works of separation did worse than predicting no change. They are those of ideal, clean faces, and can be many times the measured ones, above all on diamond, SiC and nitrides. Our DFT code often warns that a k-mesh, which is shifted off Γ, lacks the crystal's symmetry. For 107 bulk crystals with that warning, the HSE06 gaps were within 0.1 eV of VASP's. Its effect on the slabs is untested.", "warnings": ["Nothing tests how far the two crystals would react in time, or whether this interface could be grown. Other faces, endings or oxygen contents can give very different values."], "caution": "Some of these results are doubtful; see the notes after them.", "substrate": {"formula": "K2Te", "space_group": "Fm-3m", "lattice_lengths_A": [8.131, 8.131, 8.131], "face": "(111)", "cells_in_the_ending": 1, "outer_planes_before_relaxing": "K, Te at 1.2 Å, K at 2.3 Å", "on_the_relaxed_bare_face": "each element's outermost atom lies at a depth of 0.0 Å for K and 1.1 Å for Te", "hse06_gap_eV": 2.78, "r2scan_rvv10_gap_without_spin_orbit_coupling_eV": 2.53, "spin_orbit_coupling_included": true, "bare_ionisation_energy_eV": 3.87, "bare_electron_affinity_eV": 1.09}, "film": {"formula": "LiGa", "space_group": "Fd-3m", "lattice_lengths_A": [6.139, 6.139, 6.139], "face": "(111)", "cells_in_the_ending": 1, "outer_planes_before_relaxing": "Li, Ga at 0.9 Å, Ga at 1.8 Å, Li at 2.7 Å", "on_the_relaxed_bare_face": "each element's outermost atom lies at a depth of 0.0 Å for Li and 1.1 Å for Ga", "note": "The lattice lengths are the unstrained crystal's, and the bare levels the strained film's.", "bare_work_function_eV": 3.14}, "fit": "7 cells of LiGa(111) on 4 of K₂Te(111), with [12-3] along [10-1], in 114.5 Å² and 160 atoms; the film is strained by +0.1% and +0.1% in the plane and +0.2% along its normal", "values": {"electron_barrier_eV": 0.94, "hole_barrier_eV": 1.84, "work_of_separation_J_per_m2": 0.44, "shortest_distance_across_A": 2.7, "interface_dipole_eV": 1.11}, "standard_errors": {}, "definitions": {"electron_barrier_eV": "The substrate's conduction edge less the Fermi level.", "hole_barrier_eV": "The Fermi level less the substrate's valence edge.", "work_of_separation_J_per_m2": "The energy to part the interface into two relaxed slabs, with the film still strained.", "shortest_distance_across_A": "The shortest distance between an atom of the substrate and one of the film.", "interface_dipole_eV": "How far joining raises the film's levels against the substrate's, from where a common vacuum level puts them."}, "search": ["the learned potential PET-MAD, with D3's dispersion, relaxed 32 placings, and has a work of separation of 0.50 J/m² for this one", "K₂Te ends, before relaxing and in one cell of its face, in K, Te at 1.2 Å, K at 2.3 Å", "LiGa ends, before relaxing and in one cell of its face, in Li, Ga at 0.9 Å, Ga at 1.8 Å, Li at 2.7 Å"], "other_endings": [], "bonding": "shortest distance across 2.70 Å (Li–Te, the film's atom first); contacts within 1.17 times their covalent radii and 0.7 Å of both atoms' shortest: Li–Te 3.5 per nm² at 2.70–2.78 Å, Li–K 7.9 per nm² at 3.22–3.79 Å, Ga–K 8.7 per nm² at 3.51–3.74 Å", "structure": {"cell_A": [[11.499, 0.0, 0.0], [-5.75, 9.959, 0.0], [0.0, 0.0, 46.08]], "symbols": "K Te K K Te K K Te K K Te K K Te K K Te K K Te K K Te K K Te K K Te K K Te K K Te K K Te K K Te K K Te K K Te K Li Ga Ga Li Li Ga Ga Li Li Ga Ga Li Li Ga Ga Li Li Ga Ga Li Li Ga Ga Li Li Ga Ga Li Li Ga Ga Li Li Ga Ga Li Li Ga Ga Li Li Ga Ga Li Li Ga Ga Li Li Ga Ga Li Li Ga Ga Li Li Ga Ga Li Li Ga Ga Li Li Ga Ga Li Li Ga Ga Li Li Ga Ga Li Li Ga Ga Li Li Ga Ga Li Li Ga Ga Li Li Ga Ga Li Li Ga Ga Li Li Ga Ga Li Li Ga Ga Li Li Ga Ga Li Li Ga Ga Li", "substrate_atoms": 48, "positions_from_the_learned_potential_A": [[-0.0, 3.32, 7.1], [0.0, 0.0, 8.21], [2.88, 1.67, 9.42], [0.0, 0.0, 11.76], [2.87, 1.66, 12.93], [0.0, 3.32, 14.1], [2.87, 1.66, 16.45], [0.0, 3.32, 17.62], [0.0, 0.0, 18.8], [0.01, 3.18, 21.11], [5.73, 9.94, 22.35], [2.78, 1.78, 23.67], [-2.88, 8.3, 7.1], [-2.87, 4.98, 8.21], [0.01, 6.65, 9.42], [-2.87, 4.98, 11.76], [0.0, 6.64, 12.93], [-2.87, 8.3, 14.1], [0.0, 6.64, 16.45], [-2.87, 8.3, 17.62], [-2.87, 4.98, 18.8], [-2.99, 8.34, 21.11], [8.65, 4.91, 22.31], [0.01, 6.62, 22.84], [5.75, 3.32, 7.1], [5.75, 0.0, 8.21], [8.63, 1.67, 9.42], [5.75, 0.0, 11.76], [8.62, 1.66, 12.93], [5.75, 3.32, 14.1], [8.62, 1.66, 16.45], [5.75, 3.32, 17.62], [5.75, 0.0, 18.8], [5.76, 3.3, 21.15], [-0.08, 9.94, 22.28], [8.51, 1.5, 23.7], [2.87, 8.3, 7.1], [2.87, 4.98, 8.21], [5.76, 6.65, 9.42], [2.87, 4.98, 11.76], [5.75, 6.64, 12.93], [2.87, 8.3, 14.1], [5.75, 6.64, 16.45], [2.87, 8.3, 17.62], [2.87, 4.98, 18.8], [2.98, 8.35, 21.1], [2.91, 5.01, 22.28], [5.92, 6.63, 23.67], [-2.45, 7.05, 38.98], [6.59, 7.52, 37.94], [7.41, 5.15, 37.23], [-2.45, 7.05, 36.25], [6.58, 7.52, 35.29], [7.4, 5.15, 34.42], [-2.45, 7.05, 33.53], [6.58, 7.52, 32.64], [7.4, 5.15, 31.75], [-2.45, 7.05, 30.87], [6.6, 7.53, 29.97], [7.37, 5.12, 29.15], [-2.49, 7.06, 28.22], [6.62, 7.54, 27.18], [7.42, 5.14, 26.55], [3.03, 5.84, 24.83], [5.76, 9.9, 38.98], [9.05, 0.41, 37.94], [4.12, 8.0, 37.23], [5.76, 9.89, 36.25], [9.04, 0.41, 35.29], [4.12, 8.0, 34.42], [5.76, 9.9, 33.53], [9.05, 0.41, 32.64], [4.12, 8.0, 31.75], [5.76, 9.9, 30.87], [9.05, 0.39, 29.97], [4.16, 7.97, 29.07], [5.77, 9.9, 28.02], [9.05, 0.38, 27.18], [4.12, 7.95, 26.41], [1.71, 8.54, 25.57], [4.94, 5.63, 38.98], [2.48, 6.1, 37.94], [3.3, 3.73, 37.23], [4.94, 5.63, 36.25], [2.47, 6.1, 35.29], [3.3, 3.73, 34.42], [4.94, 5.63, 33.53], [2.48, 6.1, 32.64], [3.3, 3.73, 31.75], [4.94, 5.63, 30.87], [2.46, 6.11, 30.02], [3.34, 3.74, 29.15], [4.97, 5.63, 27.84], [2.43, 6.11, 27.36], [3.3, 3.75, 26.55], [0.86, 4.14, 25.57], [8.22, 2.79, 38.98], [5.76, 3.26, 37.94], [6.59, 0.89, 37.23], [8.22, 2.78, 36.25], [5.76, 3.26, 35.29], [6.58, 0.88, 34.42], [8.23, 2.78, 33.53], [5.76, 3.26, 32.64], [6.58, 0.89, 31.75], [8.23, 2.78, 30.87], [5.76, 3.26, 29.99], [6.56, 0.92, 29.16], [8.21, 2.76, 27.88], [5.77, 3.25, 27.14], [6.57, 0.88, 26.57], [-0.87, 9.59, 24.83], [1.65, 8.48, 38.98], [-0.81, 8.95, 37.94], [0.01, 6.58, 37.23], [1.65, 8.47, 36.25], [-0.81, 8.95, 35.29], [0.01, 6.57, 34.42], [1.65, 8.47, 33.53], [-0.81, 8.95, 32.64], [0.01, 6.58, 31.75], [1.65, 8.47, 30.87], [-0.81, 8.94, 30.02], [0.01, 6.58, 29.05], [1.69, 8.5, 28.23], [-0.8, 8.91, 27.36], [0.01, 6.58, 26.38], [-2.54, 7.07, 25.54], [0.83, 4.21, 38.98], [-1.63, 4.68, 37.94], [-0.81, 2.31, 37.23], [0.83, 4.2, 36.25], [-1.64, 4.68, 35.29], [-0.81, 2.31, 34.42], [0.83, 4.2, 33.53], [-1.63, 4.68, 32.64], [-0.81, 2.31, 31.75], [0.83, 4.2, 30.87], [-1.62, 4.68, 30.02], [-0.85, 2.29, 29.07], [0.85, 4.16, 28.23], [-1.6, 4.71, 27.36], [-0.85, 2.34, 26.41], [-2.1, 4.34, 24.82], [4.12, 1.36, 38.98], [1.66, 1.83, 37.94], [-3.27, 9.42, 37.23], [4.12, 1.36, 36.25], [1.65, 1.83, 35.29], [-3.27, 9.42, 34.42], [4.12, 1.36, 33.53], [1.65, 1.83, 32.64], [-3.27, 9.42, 31.75], [4.12, 1.36, 30.87], [1.64, 1.84, 29.97], [-3.27, 9.46, 29.06], [4.11, 1.38, 27.87], [1.63, 1.85, 27.18], [-3.23, 9.44, 26.4], [5.74, 9.92, 25.13]], "relaxed_positions_A": [[-0.0, 3.32, 7.1], [0.0, 0.0, 8.21], [2.88, 1.67, 9.42], [0.0, 0.0, 11.76], [2.87, 1.66, 12.93], [0.0, 3.32, 14.1], [2.87, 1.66, 16.45], [0.0, 3.32, 17.62], [0.0, 0.0, 18.8], [0.01, 3.2, 21.15], [5.74, 9.94, 22.29], [2.78, 1.82, 23.66], [-2.88, 8.3, 7.1], [-2.87, 4.98, 8.21], [0.01, 6.65, 9.42], [-2.87, 4.98, 11.76], [0.0, 6.64, 12.93], [-2.87, 8.3, 14.1], [0.0, 6.64, 16.45], [-2.87, 8.3, 17.62], [-2.87, 4.98, 18.8], [-2.97, 8.33, 21.15], [8.67, 4.9, 22.24], [0.01, 6.63, 22.84], [5.75, 3.32, 7.1], [5.75, 0.0, 8.21], [8.63, 1.67, 9.42], [5.75, 0.0, 11.76], [8.62, 1.66, 12.93], [5.75, 3.32, 14.1], [8.62, 1.66, 16.45], [5.75, 3.32, 17.62], [5.75, 0.0, 18.8], [5.76, 3.31, 21.18], [-0.08, 9.95, 22.23], [8.49, 1.47, 23.68], [2.87, 8.3, 7.1], [2.87, 4.98, 8.21], [5.76, 6.65, 9.42], [2.87, 4.98, 11.76], [5.75, 6.64, 12.93], [2.87, 8.3, 14.1], [5.75, 6.64, 16.45], [2.87, 8.3, 17.62], [2.87, 4.98, 18.8], [2.96, 8.34, 21.15], [2.92, 5.02, 22.23], [5.97, 6.6, 23.67], [-2.46, 7.08, 39.07], [6.58, 7.55, 38.03], [7.4, 5.18, 37.32], [-2.46, 7.08, 36.34], [6.57, 7.55, 35.38], [7.4, 5.18, 34.51], [-2.46, 7.08, 33.62], [6.58, 7.55, 32.73], [7.4, 5.18, 31.85], [-2.46, 7.08, 30.96], [6.59, 7.54, 30.04], [7.37, 5.11, 29.18], [-2.51, 7.06, 28.27], [6.61, 7.55, 27.2], [7.43, 5.15, 26.55], [3.05, 5.82, 24.81], [5.75, 9.92, 39.07], [9.04, 0.44, 38.03], [4.12, 8.02, 37.32], [5.76, 9.92, 36.34], [9.04, 0.44, 35.38], [4.11, 8.02, 34.51], [5.76, 9.92, 33.62], [9.04, 0.44, 32.73], [4.11, 8.02, 31.85], [5.76, 9.92, 30.96], [9.04, 0.41, 30.04], [4.15, 7.97, 29.11], [5.76, 9.9, 28.06], [9.04, 0.37, 27.21], [4.14, 7.96, 26.42], [1.73, 8.52, 25.59], [4.93, 5.66, 39.07], [2.47, 6.13, 38.03], [3.29, 3.76, 37.32], [4.93, 5.65, 36.34], [2.47, 6.13, 35.38], [3.29, 3.75, 34.51], [4.93, 5.65, 33.62], [2.47, 6.13, 32.73], [3.29, 3.76, 31.85], [4.93, 5.65, 30.96], [2.46, 6.12, 30.08], [3.35, 3.74, 29.18], [4.96, 5.64, 27.87], [2.43, 6.12, 27.4], [3.31, 3.75, 26.54], [0.85, 4.15, 25.58], [8.22, 2.81, 39.07], [5.76, 3.28, 38.03], [6.58, 0.91, 37.32], [8.22, 2.81, 36.34], [5.75, 3.28, 35.38], [6.58, 0.91, 34.51], [8.22, 2.81, 33.62], [5.76, 3.28, 32.73], [6.58, 0.91, 31.85], [8.22, 2.81, 30.96], [5.76, 3.27, 30.07], [6.55, 0.94, 29.19], [8.21, 2.77, 27.9], [5.76, 3.26, 27.19], [6.58, 0.88, 26.56], [-0.85, 9.63, 24.81], [1.65, 8.5, 39.07], [-0.81, 8.97, 38.03], [0.01, 6.6, 37.32], [1.65, 8.5, 36.34], [-0.82, 8.97, 35.38], [0.01, 6.6, 34.51], [1.65, 8.5, 33.62], [-0.82, 8.97, 32.73], [0.01, 6.6, 31.85], [1.65, 8.5, 30.96], [-0.82, 8.95, 30.08], [0.01, 6.58, 29.11], [1.68, 8.52, 28.28], [-0.81, 8.91, 27.4], [0.02, 6.58, 26.44], [-2.51, 7.09, 25.57], [0.83, 4.23, 39.07], [-1.63, 4.7, 38.03], [-0.81, 2.33, 37.32], [0.83, 4.23, 36.34], [-1.64, 4.7, 35.38], [-0.82, 2.33, 34.51], [0.83, 4.23, 33.62], [-1.64, 4.7, 32.73], [-0.82, 2.33, 31.85], [0.83, 4.23, 30.96], [-1.64, 4.69, 30.08], [-0.86, 2.29, 29.12], [0.85, 4.16, 28.27], [-1.61, 4.71, 27.4], [-0.85, 2.34, 26.43], [-2.14, 4.35, 24.81], [4.11, 1.39, 39.07], [1.65, 1.86, 38.03], [-3.28, 9.45, 37.32], [4.11, 1.38, 36.34], [1.64, 1.86, 35.38], [-3.28, 9.45, 34.51], [4.11, 1.39, 33.62], [1.65, 1.86, 32.73], [-3.28, 9.45, 31.85], [4.11, 1.39, 30.96], [1.64, 1.86, 30.04], [-3.28, 9.48, 29.11], [4.1, 1.38, 27.89], [1.62, 1.86, 27.21], [-3.23, 9.47, 26.42], [5.75, 9.92, 25.07]], "largest_force_eV_per_A": 0.012}, "notes_on_the_results": {"warnings": ["The joined cell has rearranged, moving an atom of Li in LiGa by 2.1 Å, and another search could end elsewhere."]}, "run_times": ["structure search with the learned potential PET-MAD and D3 (160 atoms): 259 s on 16 vCPUs (AMD EPYC).", "r²SCAN+rVV10 potentials and edges of a bulk crystal in our DFT code (3 atoms): 7 s on 16 vCPUs (AMD EPYC).", "HSE06 band edges of a bulk crystal in our DFT code (3 atoms): 6 s on 16 vCPUs (AMD EPYC).", "r²SCAN+rVV10 relaxation of a slab in our DFT code, 3 runs (48 to 160 atoms): 33 to 368 s each on 16 vCPUs (AMD EPYC).", "r²SCAN+rVV10 single point of a slab in our DFT code (160 atoms): 240 s on 60 vCPUs (Intel Xeon).", "r²SCAN+rVV10 single point of a slab in our DFT code, 2 runs (48 to 112 atoms): 61 to 139 s each on 16 vCPUs (AMD EPYC)."]}